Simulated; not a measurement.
{"material": "Fm-3m SrCl₂(111) on P6₃/mmc MoSe₂(0001)", "family": "junctions of semiconductors and insulators", "design": {"substrate": "MoSe2", "film": "SrCl2", "fit": 1}, "method": "One abrupt interface between two stoichiometric slabs in vacuum, at 0 K, with the film strained to the substrate. Indices are on the axes of each space group's standard setting. Each crystal was relaxed beforehand in r²SCAN+rVV10 in VASP. The learned potential PET-MAD ranked its faces and endings, and with D3 chose the arrangement, and but for magnetic metals and some other magnets set the film's thinning and inner displacements and each slab's far face, which DFT holds as they are. r²SCAN+rVV10 in our DFT code (PAW, 480 eV, dipole correction) relaxed up to 6 Å on each side of the interface, and the same atoms of each slab alone, for up to three pairs of endings. The values are those of the pair with the highest work of separation less the cost of its two cuts, which is the potential's less what the bare slabs gain in DFT. Band edges are those of the unstrained bulk crystals in HSE06, plus any spin–orbit shift from r²SCAN in VASP, lined up by the atoms' potentials in each slab's middle, and followed to the interface along any field there.", "check_against_measurements": {"summary": "The valence offsets were compared with published measurements on 103 pairs, whatever face was measured, and the conduction offsets on 40, many of them derived from measured gaps. They were 0.91 and 0.93 eV off (root mean square). Half of the valence offsets were within 0.38 eV, but 19 missed by over 1 eV, and the worst by 3.9 eV. Sorted afterwards, those with a face that is said to be made neutral by a partly filled plane, or with a warning of a field, did no better than predicting no change, and those with a gap of over 6 eV were about 1.2 eV off. The work and the dipole are unchecked. About a fifth of the library was added after this comparison: most of its magnets, ordered alloys and semimetals, every crystal of over 24 atoms, and those with Pr, Nd or a noble gas.", "properties": {"valence offset": {"bar": "missed, with a mean error in a change of 0.92 eV, against a bar of 0.35 and 1.76 for predicting no change", "least_change_taken_as_resolved": "0.95 eV"}, "conduction offset": {"bar": "missed, with a mean error in a change of 0.70 eV, against a bar of 0.35 and 1.42 for predicting no change", "least_change_taken_as_resolved": "0.95 eV"}}}, "known_limit": "Our DFT code often warns that a k-mesh, which is shifted off Γ, lacks the crystal's symmetry. For 107 bulk crystals with that warning, the HSE06 gaps were within 0.1 eV of VASP's. Its effect on the slabs is untested.", "warnings": ["Nothing tests how far the two crystals would react in time, or whether this interface could be grown. Other faces, endings or oxygen contents can give very different values."], "substrate": {"formula": "MoSe2", "space_group": "P6_3/mmc", "lattice_lengths_A": [3.31, 3.31, 13.126], "face": "(0001)", "cells_in_the_ending": 1, "outer_planes_before_relaxing": "Se, Mo at 1.7 Å", "on_the_relaxed_bare_face": "each element's outermost atom lies at a depth of 0.0 Å for Se and 1.7 Å for Mo", "hse06_gap_eV": 1.4, "r2scan_rvv10_gap_without_spin_orbit_coupling_eV": 1.0, "spin_orbit_coupling_included": true, "bare_ionisation_energy_eV": 5.4, "bare_electron_affinity_eV": 4.0}, "film": {"formula": "SrCl2", "space_group": "Fm-3m", "lattice_lengths_A": [6.962, 6.962, 6.962], "face": "(111)", "cells_in_the_ending": 1, "outer_planes_before_relaxing": "Cl, Sr at 1.0 Å, Cl at 2.0 Å", "on_the_relaxed_bare_face": "each element's outermost atom lies at a depth of 0.0 Å for Cl and 1.1 Å for Sr", "note": "The lattice lengths are the unstrained crystal's, and the bare levels the strained film's.", "hse06_gap_eV": 6.65, "r2scan_rvv10_gap_without_spin_orbit_coupling_eV": 5.85, "spin_orbit_coupling_included": true, "bare_ionisation_energy_eV": 8.05, "bare_electron_affinity_eV": 1.4}, "fit": "4 cells of SrCl₂(111) on 9 of MoSe₂(0001), with [1-10] along [11-20], in 85.4 Å² and 168 atoms; the film is strained by +0.9% and +0.9% in the plane and −0.9% along its normal", "values": {"valence_offset_eV": -2.57, "conduction_offset_eV": 2.68, "work_of_separation_J_per_m2": 0.2, "shortest_distance_across_A": 3.34, "interface_dipole_eV": 0.09, "alignment": "straddling (type I), with the lower conduction edge in MoSe₂ and the higher valence edge in MoSe₂"}, "standard_errors": {}, "definitions": {"valence_offset_eV": "The film's valence edge less the substrate's.", "conduction_offset_eV": "The film's conduction edge less the substrate's.", "work_of_separation_J_per_m2": "The energy to part the interface into two relaxed slabs, with the film still strained.", "shortest_distance_across_A": "The shortest distance between an atom of the substrate and one of the film.", "interface_dipole_eV": "How far joining raises the film's levels against the substrate's, from where a common vacuum level puts them."}, "search": ["the learned potential PET-MAD, with D3's dispersion, relaxed 32 placings, and has a work of separation of 0.22 J/m² for this one", "MoSe₂ ends, before relaxing and in one cell of its face, in Se, Mo at 1.7 Å", "SrCl₂ ends, before relaxing and in one cell of its face, in Cl, Sr at 1.0 Å, Cl at 2.0 Å"], "other_endings": [], "bonding": "shortest distance across 3.34 Å (Cl–Se, the film's atom first); contacts within 1.17 times their covalent radii and 0.7 Å of both atoms' shortest: none", "structure": {"cell_A": [[9.93, 0.0, 0.0], [-4.965, 8.6, 0.0], [0.0, 0.0, 57.6]], "symbols": "Se Mo Se Se Mo Se Se Mo Se Se Mo Se Se Mo Se Se Mo Se Se Mo Se Se Mo Se Se Mo Se Se Mo Se Se Mo Se Se Mo Se Se Mo Se Se Mo Se Se Mo Se Se Mo Se Se Mo Se Se Mo Se Se Mo Se Se Mo Se Se Mo Se Se Mo Se Se Mo Se Se Mo Se Se Mo Se Se Mo Se Se Mo Se Se Mo Se Se Mo Se Se Mo Se Se Mo Se Se Mo Se Se Mo Se Se Mo Se Se Mo Se Se Mo Se Cl Sr Cl Cl Sr Cl Cl Sr Cl Cl Sr Cl Cl Sr Cl Cl Sr Cl Cl Sr Cl Cl Sr Cl Cl Sr Cl Cl Sr Cl Cl Sr Cl Cl Sr Cl Cl Sr Cl Cl Sr Cl Cl Sr Cl Cl Sr Cl Cl Sr Cl Cl Sr Cl Cl Sr Cl Cl Sr Cl", "substrate_atoms": 108, "positions_from_the_learned_potential_A": [[1.66, 0.96, 6.71], [0.0, 1.91, 8.36], [1.66, 0.95, 10.01], [0.0, 1.91, 13.29], [1.66, 0.96, 14.95], [0.0, 1.91, 16.61], [1.66, 0.96, 19.86], [0.0, 1.91, 21.52], [1.66, 0.96, 23.18], [0.01, 1.89, 26.46], [1.66, 0.95, 28.12], [0.01, 1.93, 29.76], [0.0, 3.82, 6.71], [-1.65, 4.78, 8.36], [0.0, 3.82, 10.01], [-1.66, 4.78, 13.29], [0.0, 3.82, 14.95], [-1.66, 4.78, 16.61], [0.0, 3.82, 19.86], [-1.66, 4.78, 21.52], [0.0, 3.82, 23.18], [-1.66, 4.78, 26.46], [0.01, 3.82, 28.08], [-1.63, 4.77, 29.76], [-1.65, 6.69, 6.71], [-3.31, 7.64, 8.36], [-1.65, 6.69, 10.01], [-3.31, 7.64, 13.29], [-1.66, 6.69, 14.95], [-3.31, 7.64, 16.61], [-1.66, 6.69, 19.86], [-3.31, 7.64, 21.52], [-1.66, 6.69, 23.18], [-3.3, 7.64, 26.48], [-1.64, 6.68, 28.12], [-3.3, 7.64, 29.78], [4.97, 0.96, 6.71], [3.31, 1.91, 8.36], [4.97, 0.95, 10.01], [3.31, 1.91, 13.29], [4.96, 0.96, 14.95], [3.31, 1.91, 16.61], [4.96, 0.96, 19.86], [3.31, 1.91, 21.52], [4.96, 0.96, 23.18], [3.32, 1.89, 26.46], [4.97, 0.95, 28.13], [3.32, 1.93, 29.76], [3.31, 3.82, 6.71], [1.66, 4.78, 8.36], [3.31, 3.82, 10.01], [1.66, 4.78, 13.29], [3.31, 3.82, 14.95], [1.66, 4.78, 16.61], [3.31, 3.82, 19.86], [1.66, 4.78, 21.52], [3.31, 3.82, 23.18], [1.66, 4.77, 26.43], [3.32, 3.82, 28.09], [1.66, 4.77, 29.71], [1.66, 6.69, 6.71], [0.0, 7.64, 8.36], [1.66, 6.69, 10.01], [0.0, 7.64, 13.29], [1.66, 6.69, 14.95], [0.0, 7.64, 16.61], [1.66, 6.69, 19.86], [0.0, 7.64, 21.52], [1.66, 6.69, 23.18], [-0.0, 7.65, 26.46], [1.66, 6.69, 28.08], [0.02, 7.62, 29.76], [8.28, 0.96, 6.71], [6.62, 1.91, 8.36], [8.28, 0.95, 10.01], [6.62, 1.91, 13.29], [8.27, 0.96, 14.95], [6.62, 1.91, 16.61], [8.27, 0.96, 19.86], [6.62, 1.91, 21.52], [8.27, 0.96, 23.18], [6.63, 1.91, 26.48], [8.28, 0.95, 28.13], [6.63, 1.91, 29.79], [6.62, 3.82, 6.71], [4.97, 4.78, 8.36], [6.62, 3.82, 10.01], [4.96, 4.78, 13.29], [6.62, 3.82, 14.95], [4.96, 4.78, 16.61], [6.62, 3.82, 19.86], [4.96, 4.78, 21.52], [6.62, 3.82, 23.18], [4.99, 4.78, 26.46], [6.63, 3.82, 28.13], [4.95, 4.77, 29.76], [4.97, 6.69, 6.71], [3.31, 7.64, 8.36], [4.97, 6.69, 10.01], [3.31, 7.64, 13.29], [4.96, 6.69, 14.95], [3.31, 7.64, 16.61], [4.96, 6.69, 19.86], [3.31, 7.64, 21.52], [4.96, 6.69, 23.18], [3.33, 7.65, 26.46], [4.97, 6.68, 28.12], [3.3, 7.63, 29.76], [1.74, 4.73, 50.89], [4.22, 6.16, 49.82], [1.74, 7.59, 48.84], [4.22, 6.16, 46.84], [1.74, 7.59, 45.86], [1.74, 4.73, 44.88], [1.74, 7.59, 42.86], [1.74, 4.73, 41.88], [4.22, 6.16, 40.89], [1.74, 4.73, 38.88], [4.22, 6.16, 37.89], [1.74, 7.59, 36.9], [4.24, 6.18, 34.91], [1.73, 7.61, 33.95], [1.74, 4.72, 33.06], [6.71, 4.73, 50.89], [-0.75, 6.16, 49.82], [-3.23, 7.59, 48.84], [-0.74, 6.16, 46.84], [-3.22, 7.59, 45.86], [6.71, 4.73, 44.88], [-3.22, 7.59, 42.86], [6.71, 4.73, 41.88], [-0.74, 6.16, 40.89], [6.71, 4.73, 38.88], [-0.74, 6.16, 37.89], [-3.22, 7.59, 36.93], [-0.77, 6.17, 34.91], [-3.24, 7.59, 33.96], [6.69, 4.71, 32.93], [4.22, 0.43, 50.89], [6.7, 1.86, 49.82], [4.22, 3.29, 48.84], [6.7, 1.86, 46.84], [4.22, 3.29, 45.86], [4.22, 0.43, 44.88], [4.22, 3.29, 42.86], [4.22, 0.43, 41.88], [6.71, 1.86, 40.89], [4.22, 0.43, 38.88], [6.71, 1.86, 37.89], [4.22, 3.29, 36.9], [6.71, 1.86, 34.91], [4.23, 3.29, 33.95], [4.23, 0.44, 32.93], [9.19, 0.43, 50.89], [1.74, 1.86, 49.82], [-0.74, 3.29, 48.84], [1.74, 1.86, 46.84], [-0.74, 3.29, 45.86], [9.19, 0.43, 44.88], [-0.74, 3.29, 42.86], [9.19, 0.43, 41.88], [1.74, 1.86, 40.89], [9.19, 0.43, 38.88], [1.74, 1.86, 37.89], [-0.74, 3.3, 36.9], [1.74, 1.83, 34.91], [-0.75, 3.29, 33.95], [9.18, 0.43, 32.92]], "relaxed_positions_A": [[1.66, 0.96, 6.71], [0.0, 1.91, 8.36], [1.66, 0.95, 10.01], [0.0, 1.91, 13.29], [1.66, 0.96, 14.95], [0.0, 1.91, 16.61], [1.66, 0.96, 19.86], [0.0, 1.91, 21.52], [1.66, 0.96, 23.18], [0.0, 1.9, 26.43], [1.66, 0.96, 28.1], [0.01, 1.93, 29.74], [0.0, 3.82, 6.71], [-1.65, 4.78, 8.36], [0.0, 3.82, 10.01], [-1.66, 4.78, 13.29], [0.0, 3.82, 14.95], [-1.66, 4.78, 16.61], [0.0, 3.82, 19.86], [-1.66, 4.78, 21.52], [0.0, 3.82, 23.18], [-1.66, 4.78, 26.43], [0.01, 3.82, 28.06], [-1.63, 4.77, 29.74], [-1.65, 6.69, 6.71], [-3.31, 7.64, 8.36], [-1.65, 6.69, 10.01], [-3.31, 7.64, 13.29], [-1.66, 6.69, 14.95], [-3.31, 7.64, 16.61], [-1.66, 6.69, 19.86], [-3.31, 7.64, 21.52], [-1.66, 6.69, 23.18], [-3.3, 7.64, 26.44], [-1.65, 6.68, 28.09], [-3.3, 7.64, 29.76], [4.97, 0.96, 6.71], [3.31, 1.91, 8.36], [4.97, 0.95, 10.01], [3.31, 1.91, 13.29], [4.96, 0.96, 14.95], [3.31, 1.91, 16.61], [4.96, 0.96, 19.86], [3.31, 1.91, 21.52], [4.96, 0.96, 23.18], [3.32, 1.9, 26.43], [4.97, 0.95, 28.1], [3.31, 1.93, 29.74], [3.31, 3.82, 6.71], [1.66, 4.78, 8.36], [3.31, 3.82, 10.01], [1.66, 4.78, 13.29], [3.31, 3.82, 14.95], [1.66, 4.78, 16.61], [3.31, 3.82, 19.86], [1.66, 4.78, 21.52], [3.31, 3.82, 23.18], [1.66, 4.77, 26.4], [3.31, 3.82, 28.06], [1.66, 4.78, 29.7], [1.66, 6.69, 6.71], [0.0, 7.64, 8.36], [1.66, 6.69, 10.01], [0.0, 7.64, 13.29], [1.66, 6.69, 14.95], [0.0, 7.64, 16.61], [1.66, 6.69, 19.86], [0.0, 7.64, 21.52], [1.66, 6.69, 23.18], [-0.0, 7.65, 26.43], [1.66, 6.68, 28.06], [0.02, 7.63, 29.74], [8.28, 0.96, 6.71], [6.62, 1.91, 8.36], [8.28, 0.95, 10.01], [6.62, 1.91, 13.29], [8.27, 0.96, 14.95], [6.62, 1.91, 16.61], [8.27, 0.96, 19.86], [6.62, 1.91, 21.52], [8.27, 0.96, 23.18], [6.63, 1.91, 26.45], [8.28, 0.95, 28.1], [6.63, 1.91, 29.76], [6.62, 3.82, 6.71], [4.97, 4.78, 8.36], [6.62, 3.82, 10.01], [4.96, 4.78, 13.29], [6.62, 3.82, 14.95], [4.96, 4.78, 16.61], [6.62, 3.82, 19.86], [4.96, 4.78, 21.52], [6.62, 3.82, 23.18], [4.98, 4.78, 26.43], [6.63, 3.82, 28.1], [4.95, 4.77, 29.74], [4.97, 6.69, 6.71], [3.31, 7.64, 8.36], [4.97, 6.69, 10.01], [3.31, 7.64, 13.29], [4.96, 6.69, 14.95], [3.31, 7.64, 16.61], [4.96, 6.69, 19.86], [3.31, 7.64, 21.52], [4.96, 6.69, 23.18], [3.33, 7.65, 26.43], [4.97, 6.68, 28.1], [3.3, 7.63, 29.74], [1.74, 4.73, 50.9], [4.22, 6.16, 49.82], [1.74, 7.59, 48.85], [4.22, 6.16, 46.84], [1.74, 7.59, 45.87], [1.74, 4.73, 44.88], [1.74, 7.59, 42.87], [1.74, 4.73, 41.88], [4.22, 6.16, 40.9], [1.74, 4.73, 38.88], [4.22, 6.16, 37.9], [1.74, 7.59, 36.92], [4.24, 6.17, 34.92], [1.74, 7.6, 33.96], [1.74, 4.72, 33.04], [6.7, 4.73, 50.9], [-0.75, 6.16, 49.82], [-3.23, 7.59, 48.85], [-0.75, 6.16, 46.84], [-3.23, 7.59, 45.87], [6.7, 4.73, 44.88], [-3.23, 7.59, 42.87], [6.7, 4.73, 41.88], [-0.74, 6.16, 40.9], [6.7, 4.73, 38.88], [-0.74, 6.16, 37.9], [-3.23, 7.59, 36.93], [-0.76, 6.17, 34.92], [-3.23, 7.59, 33.95], [6.7, 4.71, 32.92], [4.22, 0.43, 50.9], [6.7, 1.86, 49.82], [4.22, 3.29, 48.85], [6.7, 1.86, 46.84], [4.22, 3.29, 45.87], [4.22, 0.43, 44.88], [4.22, 3.29, 42.87], [4.22, 0.43, 41.88], [6.7, 1.86, 40.9], [4.22, 0.43, 38.88], [6.7, 1.86, 37.9], [4.22, 3.29, 36.92], [6.71, 1.86, 34.93], [4.23, 3.29, 33.96], [4.23, 0.44, 32.92], [9.19, 0.43, 50.9], [1.73, 1.86, 49.82], [-0.75, 3.29, 48.85], [1.74, 1.86, 46.84], [-0.74, 3.29, 45.87], [9.19, 0.43, 44.88], [-0.74, 3.29, 42.87], [9.19, 0.43, 41.88], [1.74, 1.86, 40.9], [9.19, 0.43, 38.88], [1.74, 1.86, 37.9], [-0.74, 3.3, 36.92], [1.74, 1.84, 34.92], [-0.75, 3.29, 33.96], [9.18, 0.43, 32.92]], "largest_force_eV_per_A": 0.023}, "run_times": ["structure search with the learned potential PET-MAD and D3 (168 atoms): 168 s on 16 vCPUs (AMD EPYC).", "r²SCAN+rVV10 potentials and edges of a bulk crystal in our DFT code, 2 runs (3 to 6 atoms): 4 to 5 s each on 16 vCPUs (AMD EPYC).", "HSE06 band edges of a bulk crystal in our DFT code, 2 runs (3 to 6 atoms): 5 to 9 s each on 16 vCPUs (AMD EPYC).", "r²SCAN+rVV10 relaxation of a slab in our DFT code, 3 runs (60 to 168 atoms): 14 to 317 s each on 16 vCPUs (AMD EPYC, Intel Xeon).", "r²SCAN+rVV10 single point of a slab in our DFT code (168 atoms): 249 s on 60 vCPUs (AMD EPYC).", "r²SCAN+rVV10 single point of a slab in our DFT code, 2 runs (60 to 108 atoms): 29 to 228 s each on 16 vCPUs (AMD EPYC)."]}